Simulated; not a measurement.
{"material": "Pnma CuSbS₂(001) on P-4m2 Ga₂AsP(001) [zincblende (100)]", "family": "junctions of semiconductors and insulators", "design": {"substrate": "Ga2AsP", "film": "CuSbS2", "fit": 1}, "method": "One abrupt interface between two stoichiometric slabs in vacuum, at 0 K, with the film strained to the substrate. Indices are on the axes of each space group's standard setting. Each crystal was relaxed beforehand in r²SCAN+rVV10 in VASP. The learned potential PET-MAD ranked its faces and endings, and with D3 chose the arrangement, and but for magnetic metals and some other magnets set the film's thinning and inner displacements and each slab's far face, which DFT holds as they are. r²SCAN+rVV10 in our DFT code (PAW, 480 eV, dipole correction) relaxed up to 6 Å on each side of the interface, and the same atoms of each slab alone, for up to three pairs of endings. The values are those of the pair with the highest work of separation less the cost of its two cuts, which is the potential's less what the bare slabs gain in DFT. Band edges are those of the unstrained bulk crystals in HSE06, plus any spin–orbit shift from r²SCAN in VASP, lined up by the atoms' potentials in each slab's middle, and followed to the interface along any field there.", "check_against_measurements": {"summary": "The valence offsets were compared with published measurements on 103 pairs, whatever face was measured, and the conduction offsets on 40, many of them derived from measured gaps. They were 0.91 and 0.93 eV off (root mean square). Half of the valence offsets were within 0.38 eV, but 19 missed by over 1 eV, and the worst by 3.9 eV. Sorted afterwards, those with a face that is said to be made neutral by a partly filled plane, or with a warning of a field, did no better than predicting no change, and those with a gap of over 6 eV were about 1.2 eV off. The work and the dipole are unchecked. About a fifth of the library was added after this comparison: most of its magnets, ordered alloys and semimetals, every crystal of over 24 atoms, and those with Pr, Nd or a noble gas.", "properties": {"valence offset": {"bar": "missed, with a mean error in a change of 0.92 eV, against a bar of 0.35 and 1.76 for predicting no change", "least_change_taken_as_resolved": "0.95 eV"}, "conduction offset": {"bar": "missed, with a mean error in a change of 0.70 eV, against a bar of 0.35 and 1.42 for predicting no change", "least_change_taken_as_resolved": "0.95 eV"}}}, "warnings": ["Under this face, Ga₂AsP's ordered cell has planes with unlike shares of As and P, where a random alloy's are alike. So its bare levels and the values belong to this ordering and ending, and needn't be the alloy's.", "Ga₂AsP is a small ordered cell, which stands for a crystal whose mixed atoms are usually disordered. Its gap and band edges may differ from a random one's by a few tenths of an eV.", "Nothing tests how far the two crystals would react in time, or whether this interface could be grown. Other faces, endings or oxygen contents can give very different values."], "caution": "Some of these results are doubtful; see the notes after them.", "substrate": {"formula": "Ga2AsP", "space_group": "P-4m2", "lattice_lengths_A": [3.912, 3.912, 5.561], "face": "(001)", "cells_in_the_ending": 2, "outer_planes_before_relaxing": "Ga, P₂ at 1.3 Å, Ga₂ at 2.7 Å", "on_the_relaxed_bare_face": "each element's outermost atom lies at a depth of 0.0 Å for Ga, 0.2 Å for P and 3.1 Å for As", "hse06_gap_eV": 1.76, "r2scan_rvv10_gap_without_spin_orbit_coupling_eV": 1.45, "spin_orbit_coupling_included": true, "bare_ionisation_energy_eV": 5.08, "bare_electron_affinity_eV": 3.32}, "film": {"formula": "CuSbS2", "space_group": "Pnma", "lattice_lengths_A": [6.042, 3.769, 14.415], "face": "(001)", "cells_in_the_ending": 1, "outer_planes_before_relaxing": "Sb, S at 0.5 Å, CuS at 1.6 Å", "on_the_relaxed_bare_face": "each element's outermost atom lies at a depth of 0.0 Å for Sb, 0.4 Å for S and 1.4 Å for Cu", "note": "The lattice lengths are the unstrained crystal's, and the bare levels the strained film's.", "hse06_gap_eV": 1.64, "r2scan_rvv10_gap_without_spin_orbit_coupling_eV": 1.0, "spin_orbit_coupling_included": true, "bare_ionisation_energy_eV": 5.01, "bare_electron_affinity_eV": 3.37}, "fit": "4 cells of CuSbS₂(001) on 6 of Ga₂AsP(001), with [010] along [010], in 91.8 Å² and 224 atoms; the film is strained by +3.8% and −2.9% in the plane and −1.2% along its normal", "values": {"valence_offset_eV": -0.17, "conduction_offset_eV": -0.29, "work_of_separation_J_per_m2": 0.87, "shortest_distance_across_A": 2.23, "interface_dipole_eV": -0.24, "alignment": "staggered (type II), with the lower conduction edge in CuSbS₂ and the higher valence edge in Ga₂AsP"}, "standard_errors": {}, "definitions": {"valence_offset_eV": "The film's valence edge less the substrate's.", "conduction_offset_eV": "The film's conduction edge less the substrate's.", "work_of_separation_J_per_m2": "The energy to part the interface into two relaxed slabs, with the film still strained.", "shortest_distance_across_A": "The shortest distance between an atom of the substrate and one of the film.", "interface_dipole_eV": "How far joining raises the film's levels against the substrate's, from where a common vacuum level puts them."}, "search": ["the learned potential PET-MAD, with D3's dispersion, relaxed 32 placings of 4 pairs of endings, and has a work of separation of 0.87 J/m² for this one", "Ga₂AsP(001) is made neutral by a partly filled outer plane, and ends, before relaxing and in 2 cells of its face, in Ga, P₂ at 1.3 Å, Ga₂ at 2.7 Å", "CuSbS₂ ends, before relaxing and in one cell of its face, in Sb, S at 0.5 Å, CuS at 1.6 Å", "Ga₂AsP's indices are on its ordered cell's axes, and its (001) is the (100) face of its parent zincblende"], "other_endings": ["in the same DFT with Ga₂AsP ending in Ga, As₂ at 1.4 Å, Ga₂ at 2.9 Å, which ranks 0.08 J/m² behind: valence offset −0.22 eV, conduction offset −0.34 eV, dipole −0.14 eV and work of separation 0.79 J/m², with a bare ionisation energy of 4.93 eV for Ga₂AsP and S–Ga nearest across (its joined cell's furthest atom, of Sb, moved 0.97 Å)", "in the same DFT with CuSbS₂ ending in CuS, S at 1.2 Å, Sb at 1.7 Å, which ranks 0.10 J/m² behind: valence offset −0.97 eV, conduction offset −1.09 eV, dipole −0.15 eV and work of separation 0.74 J/m², with a bare ionisation energy of 5.90 eV for CuSbS₂ and Cu–P nearest across (its joined cell's furthest atom, of Cu, moved 2.46 Å; less sure, for a rearranged joined cell and the start of a reaction or of mixing)"], "bonding": "shortest distance across 2.23 Å (S–Ga, the film's atom first); contacts within 1.17 times their covalent radii and 0.7 Å of both atoms' shortest: S–Ga 3.3 per nm² at 2.23–2.40 Å, Sb–P 4.4 per nm² at 2.64–2.70 Å, Sb–Ga 2.2 per nm² at 2.65–2.71 Å", "structure": {"cell_A": [[0.0, 7.824, 0.0], [-11.737, -3.912, 0.0], [0.0, 0.0, 64.0]], "symbols": "Ga As As Ga Ga P P Ga Ga As As Ga Ga P P Ga Ga As As Ga Ga P P Ga Ga As As Ga Ga P P Ga Ga As As Ga Ga P P Ga Ga As As Ga Ga P P Ga Ga As As Ga Ga P P Ga Ga As As Ga Ga P P Ga Ga As As Ga Ga P P Ga Ga As As Ga Ga P P Ga Ga As As Ga Ga P P Ga Ga As As Ga Ga P P Ga Sb S Cu S S Cu S Sb Sb S Cu S S Cu S Sb Sb S Cu S S Cu S Sb Sb S Cu S S Cu S Sb Sb S Cu S S Cu S Sb Sb S Cu S S Cu S Sb Sb S Cu S S Cu S Sb Sb S Cu S S Cu S Sb Sb S Cu S S Cu S Sb Sb S Cu S S Cu S Sb Sb S Cu S S Cu S Sb Sb S Cu S S Cu S Sb Sb S Cu S S Cu S Sb Sb S Cu S S Cu S Sb Sb S Cu S S Cu S Sb Sb S Cu S S Cu S Sb", "substrate_atoms": 96, "positions_from_the_learned_potential_A": [[-9.78, 3.92, 7.64], [-8.15, 0.0, 7.76], [-7.5, 3.92, 7.75], [-7.82, -1.95, 9.28], [-7.83, 1.96, 9.28], [-5.87, 1.95, 10.66], [-5.87, -1.95, 10.66], [-5.87, 3.91, 11.99], [-9.78, 3.91, 11.99], [-7.82, 0.0, 13.43], [-7.82, 3.91, 13.43], [-7.82, -1.96, 14.87], [-7.82, 1.96, 14.87], [-5.87, 1.96, 16.21], [-5.87, -1.96, 16.21], [-5.87, 3.91, 17.55], [-9.78, 3.91, 17.55], [-7.82, 0.0, 18.99], [-7.82, 3.91, 18.99], [-7.82, -1.96, 20.43], [-7.82, 1.96, 20.43], [-5.87, 1.96, 21.77], [-5.87, -1.96, 21.77], [-5.84, 3.91, 23.09], [-9.82, 3.91, 23.12], [-7.85, -0.0, 24.5], [-7.81, 3.91, 24.49], [-7.85, -1.96, 25.9], [-7.85, 1.96, 25.9], [-5.85, 1.91, 27.18], [-5.85, -1.92, 27.18], [-6.1, 3.91, 28.35], [-1.96, 3.92, 7.64], [-0.32, 0.0, 7.76], [-11.42, 0.01, 7.75], [-11.74, 1.96, 9.28], [-0.0, 1.96, 9.28], [-9.78, -1.96, 10.66], [-9.78, 1.96, 10.66], [-9.78, 0.0, 11.99], [-1.96, 3.91, 11.99], [0.0, 0.0, 13.43], [0.0, 3.91, 13.43], [0.0, 5.87, 14.87], [0.0, 1.96, 14.87], [-9.78, -1.96, 16.21], [-9.78, 1.96, 16.21], [-9.78, 0.0, 17.55], [-1.96, 3.91, 17.55], [0.0, 0.0, 18.99], [0.0, 3.91, 18.99], [0.0, 5.87, 20.43], [0.0, 1.96, 20.43], [-9.78, -1.96, 21.77], [-9.78, 1.96, 21.77], [-9.83, 0.0, 23.1], [-1.93, 3.91, 23.11], [-0.0, 7.82, 24.62], [-0.0, 3.91, 24.59], [-0.11, 5.85, 26.07], [-0.11, 1.97, 26.07], [-9.74, -2.03, 27.33], [-9.74, 2.02, 27.33], [-9.33, -0.01, 28.37], [-5.87, 0.0, 7.64], [-4.23, 3.92, 7.76], [-3.59, 0.01, 7.75], [-3.91, 1.96, 9.28], [-3.91, 5.87, 9.28], [-1.96, 5.86, 10.66], [-1.95, 1.96, 10.66], [-1.96, -0.0, 11.99], [-5.87, 0.0, 11.99], [-3.91, 3.91, 13.43], [-3.91, -0.0, 13.43], [-3.91, 1.96, 14.87], [-3.91, 5.87, 14.87], [-1.96, 5.87, 16.21], [-1.96, 1.96, 16.21], [-1.96, -0.0, 17.55], [-5.87, 0.0, 17.55], [-3.91, 3.91, 18.99], [-3.91, -0.0, 18.99], [-3.91, 1.96, 20.43], [-3.91, 5.87, 20.43], [-1.96, 5.87, 21.77], [-1.96, 1.96, 21.77], [-1.93, 0.0, 23.13], [-5.84, 0.0, 23.11], [-3.9, 3.91, 24.5], [-3.9, -0.0, 24.54], [-3.77, 1.97, 25.94], [-3.77, 5.85, 25.94], [-2.02, 5.67, 27.47], [-2.02, 2.12, 27.47], [-1.99, -0.01, 28.31], [-2.1, 1.99, 56.36], [-5.65, 1.99, 55.95], [-5.02, 0.03, 54.95], [-2.77, 0.04, 54.83], [-5.68, 0.06, 52.76], [-2.08, 0.02, 52.65], [-2.75, 1.98, 51.65], [-5.15, 2.05, 51.16], [-1.86, -0.06, 49.36], [-4.25, -0.01, 48.87], [-4.93, 1.95, 47.84], [-1.32, 1.93, 47.75], [-4.26, 1.93, 45.65], [-2.0, 1.96, 45.56], [-1.32, -0.0, 44.53], [-4.8, -0.06, 44.04], [-2.21, 2.04, 42.24], [-5.68, 1.98, 41.75], [-5.01, 0.02, 40.71], [-2.74, 0.05, 40.63], [-5.68, 0.06, 38.53], [-2.08, 0.02, 38.44], [-2.75, 1.98, 37.41], [-5.15, 2.05, 36.91], [-1.86, -0.06, 35.11], [-4.25, -0.01, 34.62], [-4.88, 1.97, 33.52], [-1.34, 1.88, 33.56], [-4.45, 1.9, 31.27], [-2.18, 1.7, 31.45], [-1.25, -0.02, 30.41], [-5.27, 0.0, 28.88], [-7.97, -1.92, 56.36], [-11.51, -1.93, 55.95], [-10.89, 3.94, 54.95], [-8.64, 3.95, 54.83], [-11.54, 3.98, 52.76], [-7.95, 3.93, 52.65], [-8.62, -1.93, 51.65], [-11.01, -1.86, 51.16], [-7.73, 3.85, 49.36], [-10.12, 3.9, 48.87], [-10.8, -1.96, 47.84], [-7.19, -1.98, 47.75], [-10.13, -1.98, 45.65], [-7.86, -1.96, 45.56], [-7.19, 3.91, 44.53], [-10.66, 3.85, 44.04], [-8.07, -1.87, 42.24], [-11.55, -1.93, 41.75], [-10.88, 3.93, 40.71], [-8.61, 3.96, 40.63], [-11.55, 3.97, 38.53], [-7.94, 3.93, 38.44], [-8.62, -1.93, 37.41], [-11.01, -1.86, 36.91], [-7.73, 3.85, 35.11], [-10.12, 3.9, 34.62], [-10.8, -1.97, 33.66], [-7.17, -1.98, 33.47], [-10.13, -1.98, 31.5], [-7.88, -1.89, 31.26], [-7.59, 3.91, 30.09], [-10.07, 3.91, 29.28], [-2.1, 5.9, 56.36], [-5.65, 5.9, 55.95], [-5.02, 3.94, 54.95], [-2.77, 3.95, 54.83], [-5.68, 3.98, 52.76], [-2.08, 3.93, 52.65], [-2.75, 5.89, 51.65], [-5.15, 5.96, 51.16], [-1.86, 3.85, 49.36], [-4.25, 3.9, 48.87], [-4.93, 5.86, 47.84], [-1.32, 5.84, 47.75], [-4.26, 5.84, 45.65], [-2.0, 5.87, 45.56], [-1.32, 3.91, 44.53], [-4.8, 3.85, 44.04], [-2.21, 5.96, 42.24], [-5.68, 5.89, 41.75], [-5.01, 3.93, 40.71], [-2.74, 3.96, 40.63], [-5.68, 3.97, 38.53], [-2.08, 3.93, 38.44], [-2.75, 5.89, 37.41], [-5.15, 5.96, 36.91], [-1.86, 3.85, 35.11], [-4.25, 3.9, 34.62], [-4.88, 5.85, 33.52], [-1.34, 5.87, 33.55], [-4.46, 5.9, 31.27], [-2.19, 6.09, 31.46], [-1.59, 3.89, 30.92], [-4.04, 3.9, 29.99], [-7.97, 1.99, 56.36], [-11.51, 1.99, 55.95], [-10.89, 0.03, 54.95], [-8.64, 0.04, 54.83], [-11.54, 0.06, 52.76], [-7.95, 0.02, 52.65], [-8.62, 1.98, 51.65], [-11.01, 2.05, 51.16], [-7.73, -0.06, 49.36], [-10.12, -0.01, 48.87], [-10.8, 1.95, 47.84], [-7.19, 1.93, 47.75], [-10.13, 1.93, 45.65], [-7.86, 1.96, 45.56], [-7.19, -0.0, 44.53], [-10.66, -0.06, 44.04], [-8.07, 2.04, 42.24], [-11.55, 1.98, 41.75], [-10.88, 0.02, 40.71], [-8.61, 0.05, 40.63], [-11.55, 0.06, 38.53], [-7.94, 0.02, 38.44], [-8.62, 1.98, 37.41], [-11.01, 2.05, 36.91], [-7.73, -0.06, 35.11], [-10.12, -0.01, 34.62], [-10.8, 1.96, 33.66], [-7.18, 1.92, 33.47], [-10.14, 1.98, 31.5], [-7.88, 1.89, 31.25], [-7.51, -0.01, 29.99], [-10.97, -0.0, 30.43]], "relaxed_positions_A": [[-9.78, 3.92, 7.64], [-8.15, 0.0, 7.76], [-7.5, 3.92, 7.75], [-7.82, -1.95, 9.28], [-7.83, 1.96, 9.28], [-5.87, 1.95, 10.66], [-5.87, -1.95, 10.66], [-5.87, 3.91, 11.99], [-9.78, 3.91, 11.99], [-7.82, 0.0, 13.43], [-7.82, 3.91, 13.43], [-7.82, -1.96, 14.87], [-7.82, 1.96, 14.87], [-5.87, 1.96, 16.21], [-5.87, -1.96, 16.21], [-5.87, 3.91, 17.55], [-9.78, 3.91, 17.55], [-7.82, 0.0, 18.99], [-7.82, 3.91, 18.99], [-7.82, -1.96, 20.43], [-7.82, 1.96, 20.43], [-5.87, 1.96, 21.77], [-5.87, -1.96, 21.77], [-5.84, 3.91, 23.08], [-9.82, 3.91, 23.13], [-7.84, -0.0, 24.49], [-7.8, 3.91, 24.49], [-7.83, -1.96, 25.9], [-7.83, 1.95, 25.9], [-5.85, 1.9, 27.22], [-5.85, -1.91, 27.22], [-6.16, 3.91, 28.34], [-1.96, 3.92, 7.64], [-0.32, 0.0, 7.76], [-11.42, 0.01, 7.75], [-11.74, 1.96, 9.28], [-0.0, 1.96, 9.28], [-9.78, -1.96, 10.66], [-9.78, 1.96, 10.66], [-9.78, 0.0, 11.99], [-1.96, 3.91, 11.99], [0.0, 0.0, 13.43], [0.0, 3.91, 13.43], [0.0, 5.87, 14.87], [0.0, 1.96, 14.87], [-9.78, -1.96, 16.21], [-9.78, 1.96, 16.21], [-9.78, 0.0, 17.55], [-1.96, 3.91, 17.55], [0.0, 0.0, 18.99], [0.0, 3.91, 18.99], [0.0, 5.87, 20.43], [0.0, 1.96, 20.43], [-9.78, -1.96, 21.77], [-9.78, 1.96, 21.77], [-9.82, -0.0, 23.11], [-1.93, 3.91, 23.11], [-0.0, 7.82, 24.63], [-0.0, 3.91, 24.61], [-0.11, 5.85, 26.09], [-0.11, 1.97, 26.1], [-9.72, -2.03, 27.33], [-9.72, 2.02, 27.33], [-9.27, -0.0, 28.37], [-5.87, 0.0, 7.64], [-4.23, 3.92, 7.76], [-3.59, 0.01, 7.75], [-3.91, 1.96, 9.28], [-3.91, 5.87, 9.28], [-1.96, 5.86, 10.66], [-1.95, 1.96, 10.66], [-1.96, 0.0, 11.99], [-5.87, 0.0, 11.99], [-3.91, 3.91, 13.43], [-3.91, 0.0, 13.43], [-3.91, 1.96, 14.87], [-3.91, 5.87, 14.87], [-1.96, 5.87, 16.21], [-1.96, 1.96, 16.21], [-1.96, 0.0, 17.55], [-5.87, 0.0, 17.55], [-3.91, 3.91, 18.99], [-3.91, 0.0, 18.99], [-3.91, 1.96, 20.43], [-3.91, 5.87, 20.43], [-1.96, 5.87, 21.77], [-1.96, 1.96, 21.77], [-1.94, -0.0, 23.13], [-5.84, -0.0, 23.11], [-3.9, 3.91, 24.52], [-3.89, -0.0, 24.56], [-3.78, 1.98, 25.97], [-3.78, 5.84, 25.97], [-2.02, 5.66, 27.5], [-2.02, 2.15, 27.51], [-2.05, -0.01, 28.35], [-2.11, 2.0, 56.4], [-5.66, 2.0, 55.99], [-5.03, 0.04, 54.99], [-2.78, 0.05, 54.87], [-5.69, 0.08, 52.8], [-2.09, 0.03, 52.69], [-2.76, 1.99, 51.7], [-5.16, 2.06, 51.2], [-1.87, -0.05, 49.4], [-4.26, 0.0, 48.91], [-4.94, 1.96, 47.88], [-1.34, 1.94, 47.79], [-4.27, 1.94, 45.69], [-2.01, 1.97, 45.6], [-1.33, 0.01, 44.57], [-4.81, -0.05, 44.08], [-2.22, 2.06, 42.28], [-5.69, 1.99, 41.79], [-5.02, 0.03, 40.75], [-2.76, 0.06, 40.67], [-5.69, 0.07, 38.57], [-2.09, 0.03, 38.48], [-2.76, 1.99, 37.45], [-5.16, 2.06, 36.96], [-1.87, -0.05, 35.15], [-4.26, 0.0, 34.66], [-4.88, 2.0, 33.5], [-1.34, 1.88, 33.58], [-4.52, 1.94, 31.22], [-2.27, 1.71, 31.52], [-1.35, -0.01, 30.46], [-5.22, -0.0, 28.94], [-7.98, -1.91, 56.4], [-11.52, -1.91, 55.99], [-10.9, 3.95, 54.99], [-8.65, 3.96, 54.87], [-11.56, 3.99, 52.8], [-7.96, 3.95, 52.69], [-8.63, -1.92, 51.7], [-11.02, -1.85, 51.2], [-7.74, 3.86, 49.4], [-10.13, 3.92, 48.91], [-10.81, -1.95, 47.88], [-7.2, -1.97, 47.79], [-10.14, -1.97, 45.69], [-7.87, -1.94, 45.6], [-7.2, 3.92, 44.57], [-10.67, 3.86, 44.08], [-8.09, -1.86, 42.28], [-11.56, -1.92, 41.79], [-10.89, 3.95, 40.75], [-8.62, 3.98, 40.67], [-11.56, 3.98, 38.57], [-7.96, 3.95, 38.48], [-8.63, -1.92, 37.45], [-11.02, -1.85, 36.96], [-7.74, 3.86, 35.15], [-10.13, 3.92, 34.66], [-10.81, -1.96, 33.66], [-7.17, -1.97, 33.49], [-10.16, -1.98, 31.5], [-7.9, -1.87, 31.3], [-7.61, 3.92, 30.11], [-10.05, 3.91, 29.24], [-2.11, 5.92, 56.4], [-5.66, 5.91, 55.99], [-5.03, 3.95, 54.99], [-2.78, 3.96, 54.87], [-5.69, 3.99, 52.8], [-2.09, 3.95, 52.69], [-2.76, 5.91, 51.7], [-5.16, 5.97, 51.2], [-1.87, 3.86, 49.4], [-4.26, 3.92, 48.91], [-4.94, 5.88, 47.88], [-1.34, 5.85, 47.79], [-4.27, 5.85, 45.69], [-2.01, 5.88, 45.6], [-1.33, 3.92, 44.57], [-4.81, 3.86, 44.08], [-2.22, 5.97, 42.28], [-5.69, 5.91, 41.79], [-5.02, 3.95, 40.75], [-2.76, 3.98, 40.67], [-5.69, 3.98, 38.57], [-2.09, 3.95, 38.48], [-2.76, 5.91, 37.45], [-5.16, 5.97, 36.96], [-1.87, 3.86, 35.15], [-4.26, 3.92, 34.66], [-4.88, 5.85, 33.49], [-1.34, 5.89, 33.58], [-4.52, 5.86, 31.21], [-2.27, 6.11, 31.53], [-1.59, 3.91, 31.0], [-3.94, 3.9, 29.89], [-7.98, 2.0, 56.4], [-11.52, 2.0, 55.99], [-10.9, 0.04, 54.99], [-8.65, 0.05, 54.87], [-11.56, 0.08, 52.8], [-7.96, 0.03, 52.69], [-8.63, 1.99, 51.7], [-11.02, 2.06, 51.2], [-7.74, -0.05, 49.4], [-10.13, 0.0, 48.91], [-10.81, 1.96, 47.88], [-7.2, 1.94, 47.79], [-10.14, 1.94, 45.69], [-7.87, 1.97, 45.6], [-7.2, 0.01, 44.57], [-10.67, -0.05, 44.08], [-8.09, 2.06, 42.28], [-11.56, 1.99, 41.79], [-10.89, 0.03, 40.75], [-8.62, 0.06, 40.67], [-11.56, 0.07, 38.57], [-7.96, 0.03, 38.48], [-8.63, 1.99, 37.45], [-11.02, 2.06, 36.96], [-7.74, -0.05, 35.15], [-10.13, 0.0, 34.66], [-10.8, 1.97, 33.66], [-7.17, 1.93, 33.49], [-10.16, 1.96, 31.5], [-7.89, 1.88, 31.3], [-7.5, -0.0, 30.01], [-10.98, -0.01, 30.4]], "largest_force_eV_per_A": 0.066}, "notes_on_the_results": {"warnings": ["Ga₂AsP's bare levels, and so the dipole, are those of its partly filled plane, and may be far from a real surface's. So may the line-up, where the crystals hardly bond."]}, "run_times": ["structure search with the learned potential PET-MAD and D3 (224 atoms): 678 s on 16 vCPUs (AMD EPYC).", "r²SCAN+rVV10 potentials and edges of a bulk crystal in our DFT code, 2 runs (4 to 16 atoms): 7 s each on 16 vCPUs (AMD EPYC, Intel Xeon).", "HSE06 band edges of a bulk crystal in our DFT code, 2 runs (4 to 16 atoms): 6 to 11 s each on 16 vCPUs (AMD EPYC).", "r²SCAN+rVV10 relaxation of a slab in our DFT code, 7 runs (96 to 224 atoms): 69 to 2,232 s each on 16 vCPUs (AMD EPYC, Intel Xeon).", "r²SCAN+rVV10 single point of a slab in our DFT code, 7 runs (96 to 224 atoms): 100 to 855 s each on 16 vCPUs (AMD EPYC, Intel Xeon)."]}